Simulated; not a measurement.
{"formula": "Na2B2S7", "space_group": "C2/c", "property": "effective masses", "method": {"name": "r²SCAN without spin–orbit coupling or phonons, as the bare bands' conductivity masses, averaged over each edge's carriers at 300 K", "program": "The DFT code and BoltzTraP2 26.3.1", "known_error": "In our tests against HSE06 with spin–orbit coupling, r²SCAN's mean masses were 8% off for the electrons of 12 semiconductors and 13% off for the holes of nine, which were mostly too light."}, "notes": ["A carrier's mass is the harmonic mean over directions.", "The distance to the next band is the least at one k-point, among the states within 0.1 eV of the edge.", "Coordinates of k are in the reciprocal axes of the conventional cell.", "The remaining notes are on the crystal's structure and ground state.", "The gap in r²SCAN is typically 20 to 30% too narrow, by our tests."], "structure": {"cell": {"a": 14.122, "b": 6.433, "c": 11.287, "beta": 120.62}, "sites": [["Na", "8f", 0.1052, 0.2292, 0.0352], ["B", "8f", 0.1177, 0.2845, 0.351], ["S", "4e", 0, 0.4774, 0.25], ["S", "8f", 0.0813, 0.0112, 0.2729], ["S", "8f", 0.1296, 0.3097, 0.5262], ["S", "8f", 0.2399, 0.3834, 0.3389]], "relaxed_in": "r²SCAN", "starting_structure": "a guess, made by putting other elements into another crystal's structure, and relaxing or resizing it with learned potentials"}, "values": {"electron_mass_mₑ": 0.87, "electron_masses_by_direction_mₑ": {"at 12° from the normal to the bc plane": 0.36, "at 12° from c": 1.9, "along b": 7.0}, "electron_density_of_states_mass_mₑ": 2.4, "effective_density_of_conduction_states_at_300_K_per_cm3": 9.2e+19, "conduction_bottom_at": "near k = (0, 0.55, 0)", "distance_to_the_next_conduction_band_eV": 0.17, "hole_mass_mₑ": 2.2, "hole_masses_by_direction_mₑ": {"at 11° from c": 1.5, "along b": 2.1, "at 11° from the normal to the bc plane": 4.2}, "hole_density_of_states_mass_mₑ": 2.2, "effective_density_of_valence_states_at_300_K_per_cm3": 8.4e+19, "valence_top_at": "Γ", "distance_to_the_next_valence_band_eV": 0.11}, "ground_state": {"method": "r²SCAN", "program": "dft", "energy_above_hull_meV_per_atom": 1, "magnetic_order": "none"}, "run_times": {"this_property": ["r²SCAN single point with band energies, 5 runs (22 atoms, 24 k-points): from 6 s (bands at 50 k-points) to 44 s (bands at 320 k-points) on 16 vCPUs, summing to 2.6 min.", "r²SCAN single point with band energies (22 atoms, 24 k-points, bands at 1 k-point): 16 s on 4 vCPUs (Intel Xeon).", "BoltzTraP2, band interpolation and Boltzmann transport (22 atoms, 8 bands, 575 irreducible k-points): 7 s on 4 vCPUs (AMD EPYC).", "Together these used 43 vCPU-minutes."]}}